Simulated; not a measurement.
{"formula": "La2ONAt", "space_group": "C2/m", "property": "effective masses", "method": {"name": "r²SCAN+rVV10 without spin–orbit coupling or phonons, as the bare bands' conductivity masses, averaged over each edge's carriers at 300 K", "program": "The DFT code and BoltzTraP2 26.3.1"}, "notes": ["A carrier's mass is the harmonic mean over directions.", "The distance to the next band is the least at one k-point, among the states within 0.1 eV of the edge.", "Values are capped at 50 mₑ. A heavier mass is only rough, and the interpolation's noise can make it far too light.", "Coordinates of k are in the reciprocal axes of the conventional cell.", "The remaining notes are on the crystal's structure and ground state.", "Nearly all the compounds of At from which the hull is built are copies of like elements' compounds, so a missing competing phase is likelier than usual.", "Spin–orbit coupling, left out unless a result names it, is strong in At. In our r²SCAN tests it raised four astatides' formation energies by 0.2 eV per At atom, lowered KAtF₄'s by as much, and narrowed the astatides' gaps by up to 0.9 eV.", "The gap in r²SCAN+rVV10 is typically 20 to 30% too narrow, by our tests."], "caution": "Some of these results are doubtful; see the notes after them.", "structure": {"cell": {"a": 13.372, "b": 4.116, "c": 10.217, "beta": 118.44}, "sites": [["La", "4i", 0.0214, 0, 0.2781], ["La", "4i", 0.3482, 0, 0.9507], ["O", "4i", 0.1531, 0, 0.9344], ["N", "4i", 0.4659, 0, 0.8258], ["At", "4i", 0.3282, 0, 0.3752]], "relaxed_in": "r²SCAN+rVV10", "starting_structure": "a guess, made by putting other elements into another crystal's structure, with its cell estimated from like compounds, by learned potentials and a fit to DFT's volumes"}, "values": {"electron_mass_mₑ": 0.49, "electron_masses_by_direction_mₑ": {"at 6° from the normal to the bc plane": 0.42, "along b": 0.43, "at 6° from c": 0.72}, "electron_density_of_states_mass_mₑ": 0.47, "effective_density_of_conduction_states_at_300_K_per_cm3": 8e+18, "conduction_bottom_at": "Γ", "distance_to_the_next_conduction_band_eV": 0.8, "hole_mass_mₑ": 6.3, "hole_masses_by_direction_mₑ": {"along b": 2.3, "at 8° from a": 38, "at 8° from the normal to the ab plane": "over 50"}, "hole_density_of_states_mass_mₑ": 11, "effective_density_of_valence_states_at_300_K_per_cm3": 8.6e+20, "valence_top_at": "near k = (0, 0.52, 0)", "distance_to_the_next_valence_band_eV": 0.13}, "ground_state": {"method": "r²SCAN+rVV10", "program": "dft", "energy_above_hull_meV_per_atom": 0, "magnetic_order": "none"}, "notes_on_the_results": {"notes": ["Holes, whose edge lies at a point near k = (0, 0.52, 0): 2.32 mₑ along b, 37.5 at 8° from a and 58 at 8° from the normal to the ab plane, with a harmonic mean of 6.33. Their density-of-states mass, with all bands and valleys, is 10.5 mₑ. At the edge's own wavevector, the next band lies 0.16 eV lower. Among the states within 0.1 eV of the edge, that vertical distance falls to about 0.13 eV."], "on_the_method": {"known_error": "We have no test on bands as narrow as its holes', whose masses depend strongly on the functional, and whose real carriers often hop as small polarons, while in our tests the electrons' masses of 12 semiconductors were 8% off HSE06's."}}, "run_times": {"this_property": ["r²SCAN+rVV10 single point with band energies, 5 runs (10 atoms, 36 k-points): from 16 s (bands at 67 k-points) to 31 s (bands at 320 k-points) on 16 vCPUs (Intel Xeon), summing to 2.0 min.", "BoltzTraP2, band interpolation and Boltzmann transport (10 atoms, 4 bands, 575 irreducible k-points): 6 s on 4 vCPUs (Intel Xeon).", "Together these used 33 vCPU-minutes."]}}